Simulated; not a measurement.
{"material": "Fm-3m SrSe(100) on R-3m Bi₂Te₂S(0001)", "family": "junctions of semiconductors and insulators", "design": {"substrate": "Bi2Te2S", "film": "SrSe", "fit": 1}, "method": "One abrupt interface between two stoichiometric slabs in vacuum, at 0 K, with the film strained to the substrate. Indices are on the axes of each space group's standard setting. Each crystal was relaxed beforehand in r²SCAN+rVV10 in VASP. The learned potential PET-MAD ranked its faces and endings, and with D3 chose the arrangement, and but for magnetic metals and some other magnets set the film's thinning and inner displacements and each slab's far face, which DFT holds as they are. r²SCAN+rVV10 in our DFT code (PAW, 480 eV, dipole correction) relaxed up to 6 Å on each side of the interface, and the same atoms of each slab alone, for up to three pairs of endings. The values are those of the pair with the highest work of separation less the cost of its two cuts, which is the potential's less what the bare slabs gain in DFT. Band edges are those of the unstrained bulk crystals in HSE06, plus any spin–orbit shift, lined up by the atoms' potentials in each slab's middle, and followed to the interface along any field there. The spin–orbit shifts of Bi₂Te₂S are HSE06's own, on that build. They're how far the whole zone's edges move, against the mean potential, when the coupling is turned on. The spin–orbit shifts of SrSe are from r²SCAN in VASP.", "check_against_measurements": {"summary": "The valence offsets were compared with published measurements on 103 pairs, whatever face was measured, and the conduction offsets on 40, many of them derived from measured gaps. They were 0.91 and 0.93 eV off (root mean square). Half of the valence offsets were within 0.38 eV, but 19 missed by over 1 eV, and the worst by 3.9 eV. Sorted afterwards, those with a face that is said to be made neutral by a partly filled plane, or with a warning of a field, did no better than predicting no change, and those with a gap of over 6 eV were about 1.2 eV off. The work and the dipole are unchecked. About a fifth of the library was added after this comparison: most of its magnets, ordered alloys and semimetals, every crystal of over 24 atoms, and those with Pr, Nd or a noble gas.", "properties": {"valence offset": {"bar": "missed, with a mean error in a change of 0.92 eV, against a bar of 0.35 and 1.76 for predicting no change", "least_change_taken_as_resolved": "0.95 eV"}, "conduction offset": {"bar": "missed, with a mean error in a change of 0.70 eV, against a bar of 0.35 and 1.42 for predicting no change", "least_change_taken_as_resolved": "0.95 eV"}}}, "known_limit": "Our DFT code often warns that a k-mesh, which is shifted off Γ, lacks the crystal's symmetry. For 107 bulk crystals with that warning, the HSE06 gaps were within 0.1 eV of VASP's. Its effect on the slabs is untested.", "warnings": ["Nothing tests how far the two crystals would react in time, or whether this interface could be grown. Other faces, endings or oxygen contents can give very different values."], "caution": "Some of these results are doubtful; see the notes after them.", "substrate": {"formula": "Bi2Te2S", "space_group": "R-3m", "lattice_lengths_A": [4.259, 4.259, 30.581], "face": "(0001)", "cells_in_the_ending": 1, "outer_planes_before_relaxing": "Te, Bi at 1.8 Å", "on_the_relaxed_bare_face": "each element's outermost atom lies at a depth of 0.0 Å for Te, 1.8 Å for Bi and 3.5 Å for S", "hse06_gap_eV": 0.14, "r2scan_rvv10_gap_without_spin_orbit_coupling_eV": 0.61, "spin_orbit_coupling_included": true, "bare_ionisation_energy_eV": 5.33, "bare_electron_affinity_eV": 5.19}, "film": {"formula": "SrSe", "space_group": "Fm-3m", "lattice_lengths_A": [6.251, 6.251, 6.251], "face": "(100)", "cells_in_the_ending": 1, "outer_planes_before_relaxing": "SrSe, SrSe at 3.1 Å", "on_the_relaxed_bare_face": "each element's outermost atom lies at a depth of 0.0 Å for Se and 0.1 Å for Sr", "note": "The lattice lengths are the unstrained crystal's, and the bare levels the strained film's.", "hse06_gap_eV": 2.94, "r2scan_rvv10_gap_without_spin_orbit_coupling_eV": 2.6, "spin_orbit_coupling_included": true, "bare_ionisation_energy_eV": 4.84, "bare_electron_affinity_eV": 1.9}, "fit": "5 cells of SrSe(100) on 6 of Bi₂Te₂S(0001), with [011] along [1-210], in 94.3 Å² and 150 atoms; the film is strained by +0.1% and −3.6% in the plane and +0.7% along its normal", "values": {"valence_offset_eV": null, "conduction_offset_eV": null, "work_of_separation_J_per_m2": 0.3, "shortest_distance_across_A": 3.58, "interface_dipole_eV": null, "alignment": null}, "standard_errors": {}, "definitions": {"valence_offset_eV": "The film's valence edge less the substrate's.", "conduction_offset_eV": "The film's conduction edge less the substrate's.", "work_of_separation_J_per_m2": "The energy to part the interface into two relaxed slabs, with the film still strained.", "shortest_distance_across_A": "The shortest distance between an atom of the substrate and one of the film.", "interface_dipole_eV": "How far joining raises the film's levels against the substrate's, from where a common vacuum level puts them."}, "search": ["the learned potential PET-MAD, with D3's dispersion, relaxed 32 placings, and has a work of separation of 0.40 J/m² for this one", "Bi₂Te₂S ends, before relaxing and in one cell of its face, in Te, Bi at 1.8 Å", "SrSe ends, before relaxing and in one cell of its face, in SrSe, SrSe at 3.1 Å"], "other_endings": [], "bonding": "shortest distance across 3.58 Å (Sr–Te, the film's atom first); contacts within 1.17 times their covalent radii and 0.7 Å of both atoms' shortest: Sr–Te 5.3 per nm² at 3.58–3.89 Å", "structure": {"cell_A": [[4.259, 0.0, 0.0], [0.0, 22.131, 0.0], [0.0, 0.0, 60.48]], "symbols": "Te Bi S Bi Te Te Bi S Bi Te Te Bi S Bi Te Te Bi S Bi Te Te Bi S Bi Te Te Bi S Bi Te Te Bi S Bi Te Te Bi S Bi Te Te Bi S Bi Te Te Bi S Bi Te Te Bi S Bi Te Te Bi S Bi Te Te Bi S Bi Te Te Bi S Bi Te Te Bi S Bi Te Te Bi S Bi Te Te Bi S Bi Te Te Bi S Bi Te Sr Se Sr Se Sr Se Sr Se Sr Se Sr Se Sr Se Sr Se Sr Se Sr Se Sr Se Sr Se Sr Se Sr Se Sr Se Sr Se Sr Se Sr Se Sr Se Sr Se Sr Se Sr Se Sr Se Sr Se Sr Se Sr Se Sr Se Sr Se Sr Se Sr Se", "substrate_atoms": 90, "positions_from_the_learned_potential_A": [[2.14, 3.69, 6.99], [2.13, 1.24, 8.76], [0.0, 2.46, 10.5], [2.13, 3.69, 12.23], [2.13, 1.23, 14.0], [4.26, 2.46, 17.18], [0.0, 0.0, 18.96], [2.13, 1.23, 20.69], [4.26, 2.46, 22.42], [0.0, 0.0, 24.2], [2.13, 1.23, 27.38], [0.0, 2.46, 29.15], [0.03, 0.01, 30.85], [2.1, 1.2, 32.59], [0.02, 2.39, 34.39], [0.01, 7.38, 6.99], [0.01, 4.92, 8.76], [2.13, 6.15, 10.5], [4.26, 7.38, 12.23], [0.0, 4.92, 14.0], [2.13, 6.15, 17.18], [2.13, 3.69, 18.96], [4.26, 4.92, 20.69], [2.13, 6.15, 22.42], [2.13, 3.69, 24.2], [4.26, 4.92, 27.38], [2.13, 6.15, 29.15], [2.1, 3.7, 30.9], [0.03, 4.88, 32.62], [2.12, 6.11, 34.41], [2.14, 11.07, 6.99], [2.13, 8.61, 8.76], [0.0, 9.84, 10.5], [2.13, 11.07, 12.23], [2.13, 8.61, 14.0], [4.26, 9.84, 17.18], [0.0, 7.38, 18.96], [2.13, 8.61, 20.69], [4.26, 9.84, 22.42], [0.0, 7.38, 24.2], [2.13, 8.61, 27.38], [0.0, 9.84, 29.15], [0.01, 7.36, 30.94], [2.07, 8.59, 32.64], [4.25, 9.86, 34.4], [0.01, 14.76, 6.99], [0.01, 12.3, 8.76], [2.13, 13.53, 10.5], [4.26, 14.75, 12.23], [0.0, 12.3, 14.0], [2.13, 13.52, 17.18], [2.13, 11.07, 18.96], [4.26, 12.3, 20.69], [2.13, 13.52, 22.42], [2.13, 11.07, 24.2], [4.26, 12.3, 27.38], [2.13, 13.52, 29.15], [2.1, 11.06, 30.94], [0.03, 12.32, 32.63], [2.12, 13.59, 34.4], [2.14, 18.45, 6.99], [2.13, 15.99, 8.76], [0.0, 17.22, 10.5], [2.13, 18.44, 12.23], [2.13, 15.98, 14.0], [4.26, 17.21, 17.18], [0.0, 14.75, 18.96], [2.13, 15.98, 20.69], [4.26, 17.21, 22.42], [0.0, 14.75, 24.2], [2.13, 15.98, 27.38], [0.0, 17.21, 29.15], [0.03, 14.75, 30.9], [2.1, 16.01, 32.6], [0.02, 17.26, 34.37], [0.01, 0.0, 6.99], [0.01, 19.68, 8.76], [2.13, 20.9, 10.5], [4.26, 22.13, 12.23], [0.0, 19.67, 14.0], [2.13, 20.9, 17.18], [2.13, 18.44, 18.96], [4.26, 19.67, 20.69], [2.13, 20.9, 22.42], [2.13, 18.44, 24.2], [4.26, 19.67, 27.38], [2.13, 20.9, 29.15], [2.09, 18.44, 30.85], [0.01, 19.68, 32.56], [2.09, 20.87, 34.35], [3.1, 16.59, 53.41], [0.97, 18.81, 53.49], [0.97, 18.8, 50.35], [3.1, 16.59, 50.33], [3.1, 16.59, 47.21], [0.97, 18.8, 47.21], [0.97, 18.8, 44.06], [3.1, 16.59, 44.06], [3.1, 16.59, 40.89], [0.97, 18.8, 40.92], [0.97, 18.79, 37.74], [3.08, 16.57, 37.83], [3.1, 12.17, 53.41], [0.97, 14.38, 53.49], [0.97, 14.38, 50.35], [3.1, 12.17, 50.33], [3.1, 12.16, 47.21], [0.97, 14.37, 47.21], [0.97, 14.37, 44.06], [3.1, 12.16, 44.06], [3.1, 12.16, 40.9], [0.97, 14.37, 40.93], [0.97, 14.36, 37.76], [3.11, 12.14, 37.84], [3.1, 7.74, 53.41], [0.97, 9.95, 53.49], [0.97, 9.95, 50.35], [3.1, 7.74, 50.33], [3.1, 7.74, 47.21], [0.97, 9.95, 47.21], [0.97, 9.95, 44.06], [3.1, 7.74, 44.06], [3.1, 7.73, 40.9], [0.97, 9.95, 40.95], [0.98, 9.94, 37.8], [3.11, 7.74, 37.84], [3.1, 3.31, 53.41], [0.97, 5.53, 53.49], [0.97, 5.53, 50.35], [3.1, 3.31, 50.33], [3.1, 3.31, 47.21], [0.97, 5.52, 47.21], [0.97, 5.52, 44.06], [3.1, 3.31, 44.06], [3.1, 3.31, 40.89], [0.97, 5.52, 40.94], [0.97, 5.53, 37.77], [3.08, 3.32, 37.83], [3.1, 21.02, 53.41], [0.97, 1.1, 53.49], [0.97, 1.1, 50.35], [3.1, 21.02, 50.33], [3.1, 21.01, 47.21], [0.97, 1.1, 47.21], [0.97, 1.1, 44.06], [3.1, 21.01, 44.06], [3.1, 21.01, 40.89], [0.97, 1.1, 40.93], [0.97, 1.11, 37.75], [3.13, 21.02, 37.84]], "relaxed_positions_A": [[2.14, 3.69, 6.99], [2.13, 1.24, 8.76], [0.0, 2.46, 10.5], [2.13, 3.69, 12.23], [2.13, 1.23, 14.0], [4.26, 2.46, 17.18], [0.0, 0.0, 18.96], [2.13, 1.23, 20.69], [4.26, 2.46, 22.42], [0.0, 0.0, 24.2], [2.13, 1.23, 27.38], [0.0, 2.46, 29.15], [0.03, 0.01, 30.84], [2.1, 1.2, 32.59], [0.01, 2.41, 34.39], [0.01, 7.38, 6.99], [0.01, 4.92, 8.76], [2.13, 6.15, 10.5], [4.26, 7.38, 12.23], [0.0, 4.92, 14.0], [2.13, 6.15, 17.18], [2.13, 3.69, 18.96], [4.26, 4.92, 20.69], [2.13, 6.15, 22.42], [2.13, 3.69, 24.2], [4.26, 4.92, 27.38], [2.13, 6.15, 29.15], [2.1, 3.7, 30.89], [0.04, 4.88, 32.63], [2.13, 6.12, 34.42], [2.14, 11.07, 6.99], [2.13, 8.61, 8.76], [0.0, 9.84, 10.5], [2.13, 11.07, 12.23], [2.13, 8.61, 14.0], [4.26, 9.84, 17.18], [0.0, 7.38, 18.96], [2.13, 8.61, 20.69], [4.26, 9.84, 22.42], [0.0, 7.38, 24.2], [2.13, 8.61, 27.38], [0.0, 9.84, 29.15], [0.02, 7.37, 30.93], [2.08, 8.59, 32.65], [4.24, 9.86, 34.41], [0.01, 14.76, 6.99], [0.01, 12.3, 8.76], [2.13, 13.53, 10.5], [4.26, 14.75, 12.23], [0.0, 12.3, 14.0], [2.13, 13.52, 17.18], [2.13, 11.07, 18.96], [4.26, 12.3, 20.69], [2.13, 13.52, 22.42], [2.13, 11.07, 24.2], [4.26, 12.3, 27.38], [2.13, 13.52, 29.15], [2.1, 11.06, 30.93], [0.03, 12.32, 32.63], [2.13, 13.58, 34.41], [2.14, 18.45, 6.99], [2.13, 15.99, 8.76], [0.0, 17.22, 10.5], [2.13, 18.44, 12.23], [2.13, 15.98, 14.0], [4.26, 17.21, 17.18], [0.0, 14.75, 18.96], [2.13, 15.98, 20.69], [4.26, 17.21, 22.42], [0.0, 14.75, 24.2], [2.13, 15.98, 27.38], [0.0, 17.21, 29.15], [0.03, 14.75, 30.89], [2.1, 16.01, 32.6], [0.01, 17.25, 34.38], [0.01, 0.0, 6.99], [0.01, 19.68, 8.76], [2.13, 20.9, 10.5], [4.26, 22.13, 12.23], [0.0, 19.67, 14.0], [2.13, 20.9, 17.18], [2.13, 18.44, 18.96], [4.26, 19.67, 20.69], [2.13, 20.9, 22.42], [2.13, 18.44, 24.2], [4.26, 19.67, 27.38], [2.13, 20.9, 29.15], [2.1, 18.44, 30.84], [0.02, 19.67, 32.56], [2.11, 20.88, 34.36], [3.1, 16.59, 53.42], [0.97, 18.8, 53.5], [0.98, 18.8, 50.36], [3.1, 16.59, 50.34], [3.1, 16.59, 47.21], [0.97, 18.8, 47.21], [0.97, 18.8, 44.07], [3.1, 16.59, 44.07], [3.1, 16.58, 40.93], [0.97, 18.8, 40.93], [0.97, 18.79, 37.83], [3.08, 16.57, 37.81], [3.1, 12.16, 53.42], [0.97, 14.38, 53.5], [0.98, 14.38, 50.36], [3.1, 12.17, 50.34], [3.1, 12.16, 47.21], [0.97, 14.37, 47.21], [0.97, 14.37, 44.07], [3.1, 12.16, 44.07], [3.1, 12.16, 40.93], [0.97, 14.37, 40.93], [0.97, 14.36, 37.83], [3.11, 12.15, 37.8], [3.1, 7.74, 53.42], [0.97, 9.95, 53.5], [0.98, 9.95, 50.36], [3.1, 7.74, 50.34], [3.1, 7.74, 47.21], [0.97, 9.95, 47.21], [0.97, 9.95, 44.07], [3.1, 7.74, 44.07], [3.1, 7.73, 40.92], [0.97, 9.95, 40.95], [0.98, 9.94, 37.85], [3.11, 7.74, 37.8], [3.1, 3.31, 53.42], [0.97, 5.53, 53.5], [0.98, 5.53, 50.36], [3.1, 3.31, 50.34], [3.1, 3.31, 47.21], [0.97, 5.52, 47.21], [0.97, 5.52, 44.07], [3.1, 3.31, 44.07], [3.1, 3.31, 40.92], [0.97, 5.52, 40.94], [0.97, 5.54, 37.83], [3.08, 3.32, 37.8], [3.1, 21.02, 53.42], [0.97, 1.1, 53.5], [0.98, 1.1, 50.36], [3.1, 21.02, 50.34], [3.1, 21.01, 47.21], [0.97, 1.1, 47.21], [0.97, 1.1, 44.07], [3.1, 21.01, 44.07], [3.1, 21.02, 40.93], [0.97, 1.1, 40.93], [0.97, 1.11, 37.82], [3.13, 21.02, 37.82]], "largest_force_eV_per_A": 0.04}, "notes_on_the_results": {"warnings": ["Spin–orbit coupling may close or invert Bi₂Te₂S's gap, so its edges may be out by a few tenths of an eV.", "The comparison with measurements had no search of the whole zone, and took every spin–orbit shift from r²SCAN, so it doesn't test how the edges of Bi₂Te₂S are found here."], "why_null": "Values of valence_offset_eV, conduction_offset_eV, interface_dipole_eV and alignment that aren't known to be sound are left out."}, "run_times": ["structure search with the learned potential PET-MAD and D3 (150 atoms): 154 s on 16 vCPUs (AMD EPYC).", "r²SCAN+rVV10 potentials and edges of a bulk crystal in our DFT code, 2 runs (2 to 5 atoms): 7 to 14 s each on 16 vCPUs (AMD EPYC, Intel Xeon).", "HSE06 band edges of a bulk crystal in our DFT code, 2 runs (2 to 5 atoms): 6 to 16 s each on 16 vCPUs (AMD EPYC).", "r²SCAN+rVV10 relaxation of a slab in our DFT code, 3 runs (60 to 150 atoms): 106 to 919 s each on 16 vCPUs (AMD EPYC).", "r²SCAN+rVV10 single point of a slab in our DFT code (150 atoms): 211 s on 60 vCPUs (AMD EPYC).", "r²SCAN+rVV10 single point of a slab in our DFT code, 2 runs (60 to 90 atoms): 99 to 198 s each on 16 vCPUs (AMD EPYC).", "HSE06 band edges of Bi₂Te₂S, at listed points and over the zone, in our DFT code (5 atoms): 21 s on 16 vCPUs (Intel Xeon).", "HSE06 band edges of Bi₂Te₂S over the zone, without and with spin–orbit coupling, each started from r²SCAN, in our DFT code (5 atoms): 418 s on 16 vCPUs (Intel Xeon).", "HSE06 band edges of SrSe, at listed points and over the zone, in our DFT code (2 atoms): 7 s on 16 vCPUs (AMD EPYC)."]}